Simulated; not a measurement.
{"formula": "BiMgO3", "space_group": "P2_1/c", "property": "surface energy and band edges", "of": {"face": "(0 1 1)", "terminations": ["Mg, with MgO at 0.19 Å beneath it as cut", "O, with O at 0.26 Å, 2 Bi at 0.63 Å, O at 1.00 Å, O at 1.27 Å, Mg at 1.83 Å and MgO at 2.03 Å beneath it as cut"]}, "method": {"name": "r²SCAN on a slab", "program": "dft"}, "notes": ["The slab's two sides differ, so its energy and stress are their means, and any pair of numbers is in the order of the terminations.", "The slab is bare and stoichiometric. A learned potential (PET-OMat) chose its cut.", "The values leave out spin–orbit coupling.", "The remaining notes are on the crystal's structure and ground state.", "The gap in r²SCAN is typically 20 to 30% too narrow, by our tests.", "With spin–orbit coupling a gap in r²SCAN is usually too narrow, so it needn't be nearer the real one than the gap without."], "caution": "Some of these results are doubtful; see the notes after them.", "values": {"mean_surface_energy_J_per_m2": null, "ionisation_energy_eV": null, "electron_affinity_eV": null}, "structure": {"cell": {"a": 5.603, "b": 5.657, "c": 9.811, "beta": 124.61}, "sites": [["Bi", "2a", 0, 0, 0], ["Bi", "2d", 0.5, 0, 0.5], ["Mg", "4e", 0.242, 0.0213, 0.7196], ["O", "4e", 0.1278, 0.1422, 0.4613], ["O", "4e", 0.2436, 0.6895, 0.3902], ["O", "4e", 0.4135, 0.1346, 0.2716]], "relaxed_in": "r²SCAN", "starting_structure": "a guess, made by putting other elements into another crystal's structure, and relaxing or resizing it with learned potentials", "slab": {"atoms": 100, "thickness_A": 23.2, "surface_cell": {"a": 5.6, "b": 9.86, "gamma": 90.2}}}, "ground_state": {"method": "r²SCAN", "program": "dft", "energy_above_hull_meV_per_atom": 117, "magnetic_order": "none"}, "notes_on_the_results": {"notes": ["As cut, the slab has an electric field inside, from a polar cut or from charge that passes between its sides, and it wasn't relaxed. Another termination of this face needn't have one. Such a field tilts a slab's levels, and makes its energy depend on its thickness. So its figures are unreliable, and none is given as a value.", "The cut breaks 10.9 Bi–O (2.13 to 2.46 Å) and 5.4 Mg–O (2.05 to 2.10 Å) bonds per nm², besides 1.8 Mg–O (2.81 Å) contacts, for the two new faces together.", "The remaining notes are on the crystal's structure and ground state.", "Another structure of this formula, one built by analogy with a form of BaBiO₃, in space group R-3, lies 18 meV per atom below the crystal."], "on_the_method": {"known_error": "None applies, since it gives no value."}}, "run_times": {"this_property": ["The learned potential PET-OMat, first guess at the structure, which DFT may not use (20 atoms): 12 s on 4 vCPUs (AMD EPYC).", "The learned potential PET-OMat, screening and relaxations of candidate slabs, 3 runs (at most 128 atoms): from 2.6 min (1 face) to 18 min (15 faces) on 16 vCPUs (AMD EPYC), summing to 27 min.", "r²SCAN single point, 16 runs: from 6 s (20 atoms, 5×5×5 k-mesh) to 26 min (200 atoms, 30 k-points, cell with vacuum) on 16 vCPUs, summing to 46 min.", "r²SCAN single point, 5 runs: from 13 s (20 atoms, 60 k-points) to 48 s (40 atoms, 6 k-points, cell with vacuum) on 4 vCPUs (Intel Xeon), summing to 2.4 min.", "r²SCAN relaxation in a fixed cell, 6 runs (cell with vacuum): from 17 s (40 atoms, 6 k-points, 7 steps) to 2.9 min (200 atoms, 4 k-points, 11 steps) on 16 vCPUs, summing to 9.8 min.", "r²SCAN single point with band energies, 3 runs (cell with vacuum): from 41 s (60 atoms, 12 k-points, bands at 29 k-points) to 2.6 min (200 atoms, 4 k-points, bands at 14 k-points) on 16 vCPUs (AMD EPYC), summing to 4.8 min.", "r²SCAN single point with band energies, 2 runs (20 atoms, bands at 1 k-point): 14 s (32 k-points) and 22 s (36 k-points) on 4 vCPUs (Intel Xeon).", "HSE06 single point with band energies (20 atoms, 32 k-points, bands at 3 k-points): 30 s on 16 vCPUs (AMD EPYC).", "HSE06 single point, 2 runs (40 atoms, cell with vacuum): 36 s (6 k-points) and 80 s (9 k-points) on 16 vCPUs.", "Together these used 24 vCPU-hours.", "These runs were for 5 cuts of its faces together."]}}